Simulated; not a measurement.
{"subject": "a clean grain boundary", "material": "MoP (WC type)", "boundary": "(10-11) twin boundary", "method": "Plane-wave PAW DFT in our DFT code, at 0 K, without vibrations or spin–orbit coupling. The cell is a periodic bicrystal of 24 atoms, with two equivalent boundaries about 13 Å apart. r²SCAN relaxed its atoms (to 0.01 eV/Å, from a shaken start in place of the program's test for saddles) and its third vector, with the other two held at r²SCAN's bulk lattice. The boundary's energy is the bicrystal's excess over the perfect crystal, on the same k-points in the plane. The work of separation is the energy to part one boundary into two faces in the same repeat, so it has no plastic work and no larger reconstruction. The faces are as the cut leaves them, and may keep part of the boundary. r²SCAN relaxed the faces on a coarser mesh, and their energy is on the bicrystal's. The values in PBEsol and RPBE are single points on r²SCAN's structures, scaled evenly to each method's own bulk volume. The bicrystal's mesh has 230 k-points, a Gaussian smearing of 0.15 eV is extrapolated to none, and the smooth cutoff's middle is 450 eV in r²SCAN, 450 eV in PBEsol and 450 eV in RPBE. The search for lower electronic states was on for these energies.", "search": "Potentials only proposed the structures. 917 trials, many with annealing, varied the grains' slide and the boundary's number of atoms, in repeats of up to 5 coincidence cells, at the crystal's own composition. Most ran on the learned potential NEP89, and the learned potential PET-MAD ranked the best. The first two searches, which were independent, ended on the same energy. r²SCAN relaxed 3 candidates, and this is the lowest that ended soundly, or the simplest within 0.003 J/m² plus 0.7% of it. The cut is the weakest that the potential found among 7 flat and wavy ones.", "lab_check": "Our energies of conducting compounds' boundaries have no lab check, as we found no usable measurement.", "our_tests": "These are of samples from all our crystals. Of 62 boundaries searched again, about three times as long and from other seeds, 4 fell by 3 to 5% in energy and no other by over 1%. In 30, grains 1.7 times as thick changed the energy by 1.3% on average (at most 6.5%), and the excess volume by 0.03 Å (10% of its mean). Relaxing 13 again, with no symmetry and the program's own tolerances and test for saddles, left 12 within 0.5%, while one grain of the other transformed. On six, VASP's r²SCAN was within 3% of our DFT code's in the work of separation, and in the energy within 4%, or 0.003 J/m² for a twin of 0.02.", "doubts": ["Its work of separation is an upper bound, as a larger repeat or a further search may find a weaker cut."], "geometry": {"relation": "The upper grain is the lower one turned by 180° about the boundary's normal.", "disorientation_deg": 82, "lower_grain's_directions": {"x": "[1-210]", "y": "[10-1-2]"}, "r²SCAN_lattice_constants_A": [3.235, 3.235, 3.181], "in_series": ["twins by 180° on planes through [1-210], at 98° (twice the plane's angle to (0001))", "twins by 180° about the boundary's normal"]}, "boundary_energy_J_m2": {"r²SCAN": 0.954, "PBEsol": 0.882, "RPBE": 0.838}, "work_of_separation_J_m2": {"r²SCAN": 3.2, "PBEsol": 3.64, "RPBE": 2.66}, "agreement": "The methods agree on the sign of the boundary's energy, and span 12% of r²SCAN's value. The methods agree on the sign of the work of separation, and span 31% of r²SCAN's value.", "r²SCAN_plain_faces": {"about": "r²SCAN relaxed the perfect crystal's slab, 14 Å thick or more and in its smallest repeat, at the flat cut on this plane that the potential found weakest. Where the grains' planes differ, it's the mean of their two slabs. The work to those faces is the work of that cleaving less the boundary's energy.", "work_of_cleaving_the_perfect_crystal_J_m2": 4.15, "work_of_separation_to_those_faces_J_m2": 3.19}, "r²SCAN_form": {"about": "A bond joins unlike atoms within 3.07 Å, so any between like atoms go uncounted. An atom is disturbed if its nearest shells, of twelve or more atoms, lie, as a root mean square, over a tenth of the shortest bond from their places in either grain. A hole's radius is the distance from its middle to the nearest nucleus. Counts are for one boundary.", "excess_volume_A3_per_A2": 0.06, "repeat_in_coincidence_cells": 1, "repeat's_area_A2": 13.7, "the_boundary's_plane_is": "no mirror or glide plane", "disturbed_atoms_per_nm2": 29.2, "net_bonds_missing_per_nm2": -7.3, "bonds_cut_in_separation_per_nm2": 29.2, "shortest_distances_A": {"bicrystal": {"Mo–Mo": 3.02, "Mo–P": 2.43, "P–P": 2.65}, "bulk": {"Mo–Mo": 3.18, "Mo–P": 2.45, "P–P": 3.18}}, "roomiest_hole's_radius_A": {"bicrystal": 2.07, "bulk": 2.03}}, "r²SCAN_sites": {"about": "The 4 most disturbed of the boundary's unlike sites, and then the bulk's.", "columns": ["element", "height_over_the_boundary_A", "in_each_repeat", "bonds", "shortest_bond_A", "mean_bond_A", "voronoi_volume_A3", "bader_charge_e"], "rows": [["Mo", -0.75, 1, 6, 2.43, 2.46, 14.8, 0.79], ["P", 1.08, 1, 6, 2.43, 2.45, 13.9, -0.83], ["P", -1.07, 1, 7, 2.43, 2.61, 14.8, -0.79], ["Mo", 1.41, 1, 7, 2.44, 2.6, 15.1, 0.83], ["Mo", "bulk", null, 6, 2.45, 2.45, 14.4, 0.81], ["P", "bulk", null, 6, 2.45, 2.45, 14.4, -0.81]]}, "r²SCAN_other_forms": [{"repeat_in_coincidence_cells": 1, "boundary_energy_J_m2": 1.389, "excess_volume_A3_per_A2": 0.27}, {"repeat_in_coincidence_cells": 1, "boundary_energy_J_m2": 1.467, "excess_volume_A3_per_A2": -0.03}], "r²SCAN_structure": {"about": "The relaxed bicrystal, in Cartesian Å. One boundary lies at z = 12.68, and the other at about 0.", "cell": [[3.235, 0.0, 0.0], [-1.618, 4.239, 0.0], [0.0, 0.0, 25.353]], "atoms": ["P 2.43 0.39 1.08", "Mo -0.81 2.80 1.41", "P 0.81 2.22 3.15", "Mo 2.43 0.40 3.51", "P -0.81 4.05 5.26", "Mo 0.81 2.25 5.60", "P 2.43 1.68 7.36", "Mo -0.81 4.11 7.71", "P 0.81 3.54 9.45", "Mo 2.43 1.72 9.81", "P 0.81 1.15 11.60", "Mo 0.81 3.56 11.92", "P -0.81 3.85 13.76", "Mo 2.43 1.44 14.09", "P 0.81 2.02 15.82", "Mo -0.81 3.84 16.19", "P 2.43 0.19 17.94", "Mo 0.81 1.99 18.28", "P -0.81 2.56 20.04", "Mo 2.43 0.13 20.39", "P 0.81 0.70 22.13", "Mo -0.81 2.52 22.49", "P 0.81 3.09 24.28", "Mo 0.81 0.68 24.60"]}, "notes_on_the_results": {"doubts": ["In r²SCAN and RPBE the cleaved cell is spin-polarised."]}, "run_times": ["search for the boundary's low forms, on the learned potential NEP89 (in LAMMPS) and the learned potential PET-MAD, 2 runs: 316 to 389 s each on 16 vCPUs (AMD EPYC).", "r²SCAN relaxation of the bulk, in our DFT code (2 atoms): 25 s on 16 vCPUs (AMD EPYC).", "r²SCAN relaxation of one form of the boundary, with single points of it and of the perfect crystal, in our DFT code, 3 runs (24 atoms): 167 to 280 s each on 8 vCPUs (AMD EPYC, Intel Xeon).", "r²SCAN single points of the bicrystal and the perfect crystal, in our DFT code, 3 runs (12 atoms): 634 to 1,344 s each on 8 vCPUs (Intel Xeon).", "search for the weakest cut, on the learned potential PET-MAD (24 atoms): 31 s on 16 vCPUs (Intel Xeon).", "r²SCAN relaxation and single point of the cleaved cell, in our DFT code (24 atoms): 752 s on 16 vCPUs (Intel Xeon 6975P-C).", "PBEsol relaxation of the bulk, in our DFT code (2 atoms): 21 s on 16 vCPUs (AMD EPYC).", "PBEsol single points of the bicrystal and the perfect crystal, in our DFT code (12 atoms): 293 s on 8 vCPUs (AMD EPYC).", "PBEsol single point of the cleaved cell, in our DFT code (24 atoms): 125 s on 16 vCPUs (AMD EPYC 9755).", "RPBE relaxation of the bulk, in our DFT code (2 atoms): 25 s on 16 vCPUs (AMD EPYC).", "RPBE single points of the bicrystal and the perfect crystal, in our DFT code (12 atoms): 629 s on 8 vCPUs (Intel Xeon).", "RPBE single point of the cleaved cell, in our DFT code (24 atoms): 321 s on 16 vCPUs (AMD EPYC 9755).", "search for the perfect crystal's weakest flat cut, on the learned potential PET-MAD (14 atoms): 21 s on 8 vCPUs (AMD EPYC).", "r²SCAN relaxation and single point of the cleaved cell, in our DFT code (14 atoms): 483 s on 8 vCPUs (AMD EPYC)."]}